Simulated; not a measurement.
{"reaction": "Al(N(CH3)2)3 + CH3 → Al(CH3NCH2)(N(CH3)2)2 + CH4", "what": "Abstraction in the gas: CH3 takes H from C.", "about": "One reaction of two uncharged molecules in the gas. The first is a precursor for atomic layer or chemical vapour deposition, a fragment of one or the product of its earlier exchanges, and the other a co-reactant, etchant, by-product or radical that it may meet. Such reactions run where doses overlap, and are only analogues of those on a surface. The reaction was listed by rule, so the same pair may react faster in another way, and its molecules may never have been made. Each is taken as a monomer, though some, such as BH3 and many of Al's, dimerise. Formulas show which atoms are joined, and no multiple bonds.", "method": {"program": "PySCF 2.15.1, in Gaussian basis sets with density fitting. Elements beyond Kr have scalar-relativistic core potentials, and lighter ones no relativity.", "search": "The learned potential OrbMol-v2 searched each molecule's shapes, conformers and spins. It sought the path from random guesses with the bonds half made, and by drawing the free molecules together, and followed each saddle down on both sides. Isomers of one complex are taken to interconvert freely.", "structures": "The lowest few forms of each molecule and the lowest path's saddles were relaxed in ωB97X-D3(BJ), in def2-TZVP with def2-SVP on C and H. So were that path's intermediates, and the reactants' complex and the deepest one where the potential binds them by over 34 kJ/mol, in one whole spin. That functional also gave the harmonic vibrations (by finite differences), the dipoles, the Mayer bond orders and the Hirshfeld charges, whose free atoms are spherical, spin-restricted Hartree–Fock ones.", "energies": "Single points on those structures in def2-TZVPD, with no counterpoise correction. ωB97M-V is the main method, and each molecule has the spin that is lowest in it. Open shells are unrestricted, and so is a singlet saddle, pair's complex or molecule with a partly filled d shell, where ωB97X-D3(BJ) finds that lower. Those states were tested for stability only in that functional, from which the others start. The d⁰ molecules of Cr, Ru and Os were tested too, unless a doubt says otherwise, but are taken as open shells only where all four functionals prefer that by 8 kJ/mol or more, since exact exchange favours it. Other singlet molecules are restricted and untested. r²SCAN has no exact exchange, and usually puts barriers too low. Spin–orbit coupling is left out, but for the levels of free O, OH and halogen atoms, which are from separate first-order PBE0 runs in our DFT code.", "thermal_terms": "Ideal gases at 1 bar, of rigid rotors with unscaled harmonic vibrations, each in one conformer. The entropy of modes under about 100 cm⁻¹ is damped by Grimme's formula. All the methods share these terms.", "rates": "Transition-state theory from the free reactants over each saddle, with Eckart's tunnelling. That is in series with their meeting, as hard spheres 5 Å across, and with the products' parting, by detailed balance with such a meeting (or for a single product, with its falling apart at kT/h). They're forward rates, in the limit of high pressure, with any complex in a steady state. An error of 10 kJ/mol changes one eightfold at 300 °C. The shared entropies' error can be tenfold too, and isn't in the spread."}, "known_errors": ["Against measurements on small molecules, ωB97M-V missed three of our five marks. Its reaction enthalpies are off by 7 kJ/mol on average (8%) in 27 cases with no transition metal, which passed, and by 20 (24%) in 14 with one, which missed. Its 16 rates of abstraction are off threefold on average, which passed. Its 12 other rates are off twentyfold, and their changes between like cases by 106%, which missed. The worst are its only two of transition metals: Ti(NMe2)4 with NH3 is ten million times too slow, for no known reason, and Fe(CO)4 with H2, which changes spin, 20,000 times too fast. Its 20 activation energies are off by 7 kJ/mol (42%), which missed. In that order CCSD(T), which lacks that Ti case, is off by 6%, 16%, elevenfold, eightfold and 21%. Four more cases have no calculated rate. Nearly all the rates are of silanes and germanes, and none is of Mo, W, Ru, Rh or Ir, nor of an exchange between centres, a silylation, an addition to an oxo or a transfer of O.", "In 47 random cases with a rate, most of them small, a separate search from other random starts gave one over ten times higher in 1 (2%), by 300,000 times, and over ten times lower in 2.", "DFT refines only the potential's lowest saddle for a stage, unless that fails. "], "molecules": {"Al(N(CH3)2)3": {"spin": "singlet", "reacting_bonds": ["C–H 1.11 Å, order 0.95"], "charges_e": ["Al +0.58", "C -0.07"], "dipole_D": 0.0, "symmetry_number": 6}, "CH3": {"spin": "doublet", "dipole_D": 0.0, "symmetry_number": 6}, "Al(CH3NCH2)(N(CH3)2)2": {"spin": "doublet", "charges_e": ["Al +0.59"], "dipole_D": 1.13, "symmetry_number": 1}, "CH4": {"spin": "singlet", "reacting_bonds": ["C–H 1.10 Å, order 1.00"], "dipole_D": 0.0, "symmetry_number": 12}}, "reaction_enthalpy_at_298_K_kJ_mol": {"ωB97M-V": -61.9, "PW6B95-D3(BJ)": -67.7, "PBE0-D3(BJ)": -62.1, "r²SCAN-D4": -59.3, "range": "8.4 kJ/mol, 13% of their mean size", "signs": "agree"}, "of_which_zero_point_kJ_mol": 3.2, "reaction_entropy_at_298_K_J_mol_K": 13.4, "ωB97M-V_reaction_free_energy_at_1_bar_kJ_mol": {"100 °C": -66.9, "200 °C": -68.3, "300 °C": -69.6, "400 °C": -70.9}, "paths": [{"whole_spin": "doublet", "tries": 224, "path": "The lowest found. A lower one may exist.", "stages": [{"saddle_between": "the reactants' complex and the products' complex, by descents on the potential, whose saddle is like this one", "imaginary_mode_cm-1": "1464i", "enthalpy_over_the_free_reactants_at_298_K_kJ_mol": {"ωB97M-V": 34.0, "PW6B95-D3(BJ)": 21.9, "PBE0-D3(BJ)": 17.5, "r²SCAN-D4": 16.5, "range": "17.5 kJ/mol, 78% of their mean size", "signs": "agree"}, "of_which_zero_point_kJ_mol": -2.3, "entropy_at_298_K_J_mol_K": -124.1, "parting": ["C–H 1.27 Å, order 0.61"], "forming": ["C–H 1.47 Å, order 0.43"], "charge_on_the_first_reactants_atoms_e": 0.06, "spin_on_them": 0.45, "structure_Å": "Al 0.00 0.00 0.00; C -1.66 0.68 2.19; H -1.46 1.85 2.64; H -2.69 0.44 2.50; H -0.93 0.05 2.72; N -1.46 0.67 0.78; C -2.51 1.36 0.05; H -2.59 2.42 0.37; H -2.30 1.36 -1.03; H -3.50 0.89 0.21; C 1.86 0.79 2.01; H 2.00 0.23 2.96; H 2.80 1.34 1.81; H 1.07 1.53 2.18; N 1.52 -0.10 0.91; C 2.56 -1.07 0.64; H 2.26 -1.74 -0.18; H 3.52 -0.59 0.35; H 2.77 -1.70 1.52; C 1.04 -0.61 -2.58; H 0.85 -0.01 -3.49; H 1.94 -0.20 -2.09; H 1.27 -1.64 -2.91; N -0.09 -0.57 -1.68; C -1.31 -1.07 -2.29; H -1.19 -2.11 -2.65; H -1.61 -0.45 -3.17; H -2.14 -1.06 -1.57; C -1.17 3.24 3.04; H -0.69 3.66 2.16; H -0.51 3.15 3.91; H -2.15 3.68 3.27"}], "lowest_complexes_found": [{"what": "the reactants' complex", "enthalpy_over_the_free_reactants_at_298_K_kJ_mol": {"ωB97M-V": -82.1, "PW6B95-D3(BJ)": -103.8, "PBE0-D3(BJ)": -103.2, "r²SCAN-D4": -111.9, "range": "29.8 kJ/mol, 30% of their mean size", "signs": "agree"}, "entropy_at_298_K_J_mol_K": -133.9, "parting": ["C–H 1.10 Å, order 0.95"], "forming": ["C–H 2.90 Å, order 0.00"], "other_bonds_between_the_two": ["Al–C 1.97 Å, order 1.12"], "charge_on_the_first_reactants_atoms_e": 0.23, "spin_on_them": 1.0}]}], "rates": {"°C": [100, 200, 300, 400], "log10_rate_constant_cm3_per_molecule_and_s": {"ωB97M-V": [-17.1, -16.2, -15.6, -15.2], "PW6B95-D3(BJ)": [-15.4, -14.9, -14.5, -14.2], "PBE0-D3(BJ)": [-14.9, -14.5, -14.1, -13.9], "r²SCAN-D4": [-14.7, -14.4, -14.0, -13.8], "range": [2.4, 1.8, 1.6, 1.4]}, "ωB97M-V_log10_chance_per_collision": [-7.9, -7.1, -6.5, -6.1], "ωB97M-V_limited_at_300_°C_by": "a saddle", "ωB97M-V_tunnelling_factor_at_the_highest_saddle": [4.5, 2.5, 1.8, 1.5]}, "run_times": ["search over shapes, conformers and spins, with the learned potential OrbMol-v2, 2 runs (27 to 28 atoms): 93 to 123 s each on 16 vCPUs (AMD EPYC).", "ωB97X-D3(BJ) relaxations and vibrations, and single points in four functionals, in PySCF (28 atoms): 1,302 s on 16 vCPUs (AMD EPYC).", "search over shapes, conformers and spins, with the learned potential OrbMol-v2, 2 runs (4 to 5 atoms): 9 to 13 s each on 4 vCPUs (AMD EPYC, Intel Xeon).", "ωB97X-D3(BJ) relaxations and vibrations, and single points in four functionals, in PySCF, 2 runs (4 to 5 atoms): 15 to 17 s each on 4 vCPUs (AMD EPYC).", "ωB97X-D3(BJ) relaxations and vibrations, and single points in four functionals, in PySCF (27 atoms): 4,614 s on 8 vCPUs (AMD EPYC).", "search for a reaction's path, with the learned potential OrbMol-v2, 2 runs (32 atoms): 783 to 1,231 s each on 16 vCPUs (AMD EPYC, Intel Xeon).", "ωB97X-D3(BJ) saddle search and vibrations, and single points in four functionals, in PySCF (32 atoms): 3,103 s on 16 vCPUs (AMD EPYC).", "ωB97X-D3(BJ) relaxation of a complex, its vibrations, and single points in four functionals, in PySCF (32 atoms): 4,028 s on 16 vCPUs (AMD EPYC)."]}